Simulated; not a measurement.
{"formula": "Au2ZrTe3", "space_group": "C2/m", "property": "Bader charges", "method": {"name": "r²SCAN+rVV10, with Bader's analysis of the density", "program": "our DFT code", "known_error": "In our tests on over 100 crystals, our DFT code's and VASP's mean charges of an element differed by 0.01 e in the median, and by about 0.3 e at most, in perchlorates, where our DFT code's match a calculation with all the electrons."}, "notes": ["Sites are numbered by element in the order of the structure's list, and are given only where an element's atoms differ by 0.05 e or more.", "A Bader charge is not an oxidation state: in a salt it's usually smaller, and in an alloy it also counts how the atoms share the space.", "Our own script averages the atoms' charges, and gives any maximum of the density on a bond between two like atoms of a non-metal or metalloid to those atoms.", "The values leave out spin–orbit coupling.", "The remaining notes are on the crystal's structure and ground state.", "Without spin–orbit coupling, a narrow gap in r²SCAN+rVV10 of a compound of Sb, Te, Hg or Tl can be too wide as well as too narrow."], "values": {"mean_charges_e": {"Au": -0.36, "Zr": 1.77, "Te": -0.35}, "charges_of_unlike_sites_e": {"Au1": -0.45, "Au2": -0.26, "Te1": -0.48, "Te2": -0.54, "Te3": -0.04}, "mean_basin_volumes_Å3": {"Au": 24.4, "Zr": 14.7, "Te": 33.0}}, "structure": {"cell": {"a": 20.698, "b": 4.2, "c": 7.523, "beta": 96.21}, "sites": [["Au", "4i", 0.0491, 0, 0.1515], ["Au", "4i", 0.296, 0, 0.5453], ["Zr", "4i", 0.354, 0, 0.9363], ["Te", "4i", 0.0923, 0, 0.8212], ["Te", "4i", 0.246, 0, 0.1948], ["Te", "4i", 0.4244, 0, 0.6238]], "relaxed_in": "r²SCAN+rVV10", "starting_structure": "a guess, made by putting other elements into another crystal's structure, and relaxing or resizing it with learned potentials"}, "ground_state": {"method": "r²SCAN+rVV10", "program": "our DFT code", "energy_above_hull_meV_per_atom": 26, "magnetic_order": "none"}, "run_times": {"this_property": ["Our DFT code, r²SCAN+rVV10 single point with Bader charges (12 atoms, 135 k-points): 16 s on 16 vCPUs (AMD EPYC)."]}}